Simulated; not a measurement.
{"material": "Cmc2₁ Sr₂Nb₂O₇(010) on I-4 ZnGa₂Te₄(100)", "family": "junctions of semiconductors and insulators", "design": {"substrate": "ZnGa2Te4", "film": "Sr2Nb2O7", "fit": 1}, "method": "One abrupt interface between two stoichiometric slabs in vacuum, at 0 K, with the film strained to the substrate. Indices are on the axes of each space group's standard setting. Each crystal was relaxed beforehand in r²SCAN+rVV10 in VASP. The learned potential PET-MAD ranked its faces and endings, and with D3 chose the arrangement, and but for magnetic metals and some other magnets set the film's thinning and inner displacements and each slab's far face, which DFT holds as they are. r²SCAN+rVV10 in our DFT code (PAW, 480 eV, dipole correction) relaxed up to 6 Å on each side of the interface, and the same atoms of each slab alone, for up to three pairs of endings. The values are those of the pair with the highest work of separation less the cost of its two cuts, which is the potential's less what the bare slabs gain in DFT. Band edges are those of the unstrained bulk crystals in HSE06, plus any spin–orbit shift from r²SCAN in VASP, lined up by the atoms' potentials in each slab's middle, and followed to the interface along any field there.", "check_against_measurements": {"summary": "The valence offsets were compared with published measurements on 103 pairs, whatever face was measured, and the conduction offsets on 40, many of them derived from measured gaps. They were 0.91 and 0.93 eV off (root mean square). Half of the valence offsets were within 0.38 eV, but 19 missed by over 1 eV, and the worst by 3.9 eV. Sorted afterwards, those with a face that is said to be made neutral by a partly filled plane, or with a warning of a field, did no better than predicting no change, and those with a gap of over 6 eV were about 1.2 eV off. The work and the dipole are unchecked. About a fifth of the library was added after this comparison: most of its magnets, ordered alloys and semimetals, every crystal of over 24 atoms, and those with Pr, Nd or a noble gas.", "properties": {"valence offset": {"bar": "missed, with a mean error in a change of 0.92 eV, against a bar of 0.35 and 1.76 for predicting no change", "least_change_taken_as_resolved": "0.95 eV"}, "conduction offset": {"bar": "missed, with a mean error in a change of 0.70 eV, against a bar of 0.35 and 1.42 for predicting no change", "least_change_taken_as_resolved": "0.95 eV"}}}, "known_limit": "Our DFT code often warns that a k-mesh, which is shifted off Γ, lacks the crystal's symmetry. For 107 bulk crystals with that warning, the HSE06 gaps were within 0.1 eV of VASP's. Its effect on the slabs is untested.", "warnings": ["Nothing tests how far the two crystals would react in time, or whether this interface could be grown. Other faces, endings or oxygen contents can give very different values."], "caution": "Some of these results are doubtful; see the notes after them.", "substrate": {"formula": "ZnGa2Te4", "space_group": "I-4", "lattice_lengths_A": [5.977, 5.977, 11.822], "face": "(100)", "cells_in_the_ending": 1, "outer_planes_before_relaxing": "Te₂, ZnGa₂ at 1.6 Å, Te₄ at 3.1 Å (the cut goes through a plane of Te₄, and leaves it partly filled, with Te₂)", "on_the_relaxed_bare_face": "each element's outermost atom lies at a depth of 0.0 Å for Te, 1.5 Å for Ga and 2.0 Å for Zn", "hse06_gap_eV": 1.54, "r2scan_rvv10_gap_without_spin_orbit_coupling_eV": 1.39, "spin_orbit_coupling_included": true, "bare_ionisation_energy_eV": 5.7, "bare_electron_affinity_eV": 4.16}, "film": {"formula": "Sr2Nb2O7", "space_group": "Cmc2_1", "lattice_lengths_A": [3.961, 26.652, 5.713], "face": "(010)", "cells_in_the_ending": 1, "outer_planes_before_relaxing": "SrO, O at 0.4 Å, Nb at 1.4 Å, O at 1.7 Å", "on_the_relaxed_bare_face": "each element's outermost atom lies at a depth of 0.0 Å for O, 0.7 Å for Sr and 1.2 Å for Nb", "note": "The lattice lengths are the unstrained crystal's, and the bare levels the strained film's.", "hse06_gap_eV": 4.05, "r2scan_rvv10_gap_without_spin_orbit_coupling_eV": 3.18, "spin_orbit_coupling_included": true, "bare_ionisation_energy_eV": 7.65, "bare_electron_affinity_eV": 3.6}, "fit": "3 cells of Sr₂Nb₂O₇(010) on 1 of ZnGa₂Te₄(100), with [001] along [010], in 70.7 Å² and 188 atoms; the film is strained by +4.6% and −0.5% in the plane and −1.0% along its normal", "values": {"valence_offset_eV": -1.87, "conduction_offset_eV": 0.64, "work_of_separation_J_per_m2": 0.18, "shortest_distance_across_A": 3.13, "interface_dipole_eV": 0.08, "alignment": "straddling (type I), with the lower conduction edge in ZnGa₂Te₄ and the higher valence edge in ZnGa₂Te₄"}, "standard_errors": {}, "definitions": {"valence_offset_eV": "The film's valence edge less the substrate's.", "conduction_offset_eV": "The film's conduction edge less the substrate's.", "work_of_separation_J_per_m2": "The energy to part the interface into two relaxed slabs, with the film still strained.", "shortest_distance_across_A": "The shortest distance between an atom of the substrate and one of the film.", "interface_dipole_eV": "How far joining raises the film's levels against the substrate's, from where a common vacuum level puts them."}, "search": ["the learned potential PET-MAD, with D3's dispersion, relaxed 32 placings, and has a work of separation of 0.18 J/m² for this one", "ZnGa₂Te₄ ends, before relaxing and in one cell of its face, in Te₂, ZnGa₂ at 1.6 Å, Te₄ at 3.1 Å (the cut goes through a plane of Te₄, and leaves it partly filled, with Te₂)", "Sr₂Nb₂O₇ ends, before relaxing and in one cell of its face, in SrO, O at 0.4 Å, Nb at 1.4 Å, O at 1.7 Å"], "other_endings": [], "bonding": "shortest distance across 3.13 Å (O–Te, the film's atom first); contacts within 1.17 times their covalent radii and 0.7 Å of both atoms' shortest: Sr–Te 1.4 per nm² at 3.39 Å", "structure": {"cell_A": [[5.977, 0.0, 0.0], [0.0, 11.822, 0.0], [0.0, 0.0, 64.8]], "symbols": "Te Te Zn Ga Ga Te Te Te Te Zn Ga Ga Te Te Te Te Zn Ga Ga Te Te Te Te Zn Ga Ga Te Te Te Te Zn Ga Ga Te Te Te Te Zn Ga Ga Te Te Te Te Zn Ga Ga Te Te Te Te Zn Ga Ga Te Te O Sr O Nb O O O Nb Sr O O O O Sr Nb O O O Nb O Sr O O Sr O Nb O O O Nb Sr O O O O Sr Nb O O O Nb O Sr O O Sr O Nb O O O Nb Sr O O O O Sr Nb O O O Nb O Sr O O Sr O Nb O O O Nb Sr O O O O Sr Nb O O O Nb O Sr O O Sr O Nb O O O Nb Sr O O O O Sr Nb O O O Nb O Sr O O Sr O Nb O O O Nb Sr O O O O Sr Nb O O O Nb O Sr O", "substrate_atoms": 56, "positions_from_the_learned_potential_A": [[4.54, 7.31, 6.67], [1.43, 10.42, 6.76], [3.37, 6.39, 8.69], [2.61, 11.37, 8.76], [5.94, 8.8, 8.17], [1.42, 1.61, 9.76], [4.58, 4.33, 9.78], [4.48, 10.18, 10.02], [1.5, 7.57, 10.02], [0.01, 0.04, 11.4], [0.01, 5.9, 11.39], [3.0, 2.97, 11.4], [4.4, 7.49, 12.79], [1.6, 10.25, 12.81], [1.39, 4.33, 12.98], [4.57, 1.58, 12.99], [2.99, 5.91, 14.39], [2.99, 11.82, 14.39], [5.98, 8.87, 14.39], [1.41, 1.58, 15.78], [4.58, 4.33, 15.8], [4.38, 10.25, 15.97], [1.58, 7.49, 15.98], [5.98, 11.82, 17.38], [5.98, 5.91, 17.38], [2.99, 2.96, 17.38], [4.4, 7.49, 18.77], [1.6, 10.25, 18.78], [1.39, 4.33, 18.96], [4.57, 1.58, 18.97], [2.99, 5.91, 20.36], [2.99, 11.82, 20.36], [5.98, 8.87, 20.36], [1.41, 1.58, 21.76], [4.58, 4.33, 21.77], [4.38, 10.25, 21.94], [1.58, 7.49, 21.96], [5.98, 11.82, 23.35], [5.98, 5.91, 23.35], [2.99, 2.96, 23.35], [4.4, 7.49, 24.75], [1.6, 10.25, 24.76], [1.39, 4.33, 24.93], [4.57, 1.58, 24.95], [2.97, 5.95, 26.33], [2.99, 11.81, 26.34], [5.97, 8.87, 26.33], [1.49, 1.65, 27.7], [4.45, 4.29, 27.75], [4.38, 10.21, 27.95], [1.57, 7.53, 27.99], [5.63, 0.42, 28.98], [0.35, 5.48, 29.0], [2.96, 2.92, 29.57], [1.48, 4.47, 31.02], [4.44, 1.39, 30.96], [5.59, 1.12, 58.13], [1.0, 3.1, 57.46], [2.65, 1.13, 57.76], [4.23, 1.13, 56.9], [4.54, 3.1, 56.49], [0.58, 1.12, 55.52], [3.48, 1.12, 54.94], [1.67, 1.12, 54.07], [4.59, 3.1, 53.86], [1.89, 3.09, 53.8], [0.25, 1.12, 52.75], [3.24, 1.11, 52.24], [4.86, 3.09, 51.18], [1.6, 3.09, 51.16], [4.64, 1.15, 50.9], [0.49, 1.11, 50.05], [3.52, 1.11, 49.47], [1.69, 3.09, 48.53], [1.42, 1.12, 48.19], [5.87, 1.12, 47.21], [4.18, 3.1, 47.08], [2.66, 5.06, 46.79], [5.65, 3.09, 45.0], [1.19, 1.14, 44.71], [2.88, 3.09, 44.58], [4.41, 3.1, 43.6], [4.68, 1.12, 43.27], [0.54, 3.08, 42.33], [3.48, 3.08, 41.75], [1.65, 3.11, 40.9], [4.59, 5.07, 40.63], [1.88, 1.12, 40.61], [0.25, 3.09, 39.56], [3.24, 3.08, 39.05], [4.87, 5.06, 37.99], [1.6, 1.12, 37.93], [4.65, 3.09, 37.72], [0.5, 3.09, 36.87], [3.55, 3.08, 36.27], [1.57, 5.07, 35.3], [1.24, 3.09, 34.92], [5.64, 3.12, 34.06], [3.99, 1.11, 34.28], [2.58, 3.09, 33.66], [5.59, 5.06, 58.13], [1.0, 7.04, 57.46], [2.65, 5.07, 57.76], [4.23, 5.07, 56.9], [4.54, 7.04, 56.49], [0.58, 5.06, 55.52], [3.48, 5.06, 54.94], [1.67, 5.06, 54.07], [4.59, 7.04, 53.86], [1.89, 7.03, 53.8], [0.25, 5.06, 52.75], [3.24, 5.05, 52.24], [4.86, 7.03, 51.18], [1.6, 7.03, 51.16], [4.64, 5.09, 50.9], [0.49, 5.05, 50.05], [3.52, 5.05, 49.47], [1.69, 7.03, 48.53], [1.42, 5.06, 48.19], [5.87, 5.06, 47.21], [4.18, 7.04, 47.08], [2.66, 9.0, 46.79], [5.65, 7.03, 45.0], [1.19, 5.08, 44.71], [2.88, 7.03, 44.58], [4.41, 7.04, 43.6], [4.68, 5.06, 43.27], [0.54, 7.02, 42.33], [3.48, 7.02, 41.75], [1.65, 7.06, 40.9], [4.59, 9.01, 40.63], [1.88, 5.06, 40.61], [0.25, 7.03, 39.56], [3.24, 7.02, 39.05], [4.88, 9.0, 38.0], [1.6, 5.07, 37.94], [4.66, 7.03, 37.72], [0.49, 7.02, 36.86], [3.56, 7.04, 36.27], [1.53, 9.0, 35.32], [1.24, 7.03, 34.9], [5.64, 7.02, 34.02], [3.97, 5.07, 34.24], [2.59, 7.05, 33.66], [5.59, 9.01, 58.13], [1.0, 10.98, 57.46], [2.65, 9.01, 57.76], [4.23, 9.01, 56.9], [4.54, 10.98, 56.49], [0.58, 9.0, 55.52], [3.48, 9.0, 54.94], [1.67, 9.01, 54.07], [4.59, 10.98, 53.86], [1.89, 10.97, 53.8], [0.25, 9.0, 52.75], [3.24, 8.99, 52.24], [4.86, 10.97, 51.18], [1.6, 10.98, 51.16], [4.64, 9.03, 50.9], [0.49, 8.99, 50.05], [3.52, 8.99, 49.47], [1.69, 10.97, 48.53], [1.42, 9.0, 48.19], [5.87, 9.0, 47.21], [4.18, 10.98, 47.08], [2.66, 1.12, 46.79], [5.65, 10.98, 45.0], [1.19, 9.02, 44.71], [2.88, 10.98, 44.58], [4.41, 10.98, 43.6], [4.68, 9.0, 43.27], [0.54, 10.96, 42.33], [3.48, 10.96, 41.75], [1.65, 11.0, 40.9], [4.59, 1.13, 40.63], [1.88, 9.0, 40.61], [0.25, 10.97, 39.56], [3.24, 10.96, 39.05], [4.88, 1.12, 38.0], [1.6, 9.0, 37.94], [4.66, 10.97, 37.72], [0.49, 10.97, 36.86], [3.56, 10.96, 36.28], [1.53, 1.12, 35.3], [1.23, 10.97, 34.89], [5.63, 10.95, 34.02], [3.99, 9.01, 34.35], [2.59, 10.94, 33.67]], "relaxed_positions_A": [[4.54, 7.31, 6.67], [1.43, 10.42, 6.76], [3.37, 6.39, 8.69], [2.61, 11.37, 8.76], [5.94, 8.8, 8.17], [1.42, 1.61, 9.76], [4.58, 4.33, 9.78], [4.48, 10.18, 10.02], [1.5, 7.57, 10.02], [0.01, 0.04, 11.4], [0.01, 5.9, 11.39], [3.0, 2.97, 11.4], [4.4, 7.49, 12.79], [1.6, 10.25, 12.81], [1.39, 4.33, 12.98], [4.57, 1.58, 12.99], [2.99, 5.91, 14.39], [2.99, 11.82, 14.39], [5.98, 8.87, 14.39], [1.41, 1.58, 15.78], [4.58, 4.33, 15.8], [4.38, 10.25, 15.97], [1.58, 7.49, 15.98], [5.98, 11.82, 17.38], [5.98, 5.91, 17.38], [2.99, 2.96, 17.38], [4.4, 7.49, 18.77], [1.6, 10.25, 18.78], [1.39, 4.33, 18.96], [4.57, 1.58, 18.97], [2.99, 5.91, 20.36], [2.99, 11.82, 20.36], [5.98, 8.87, 20.36], [1.41, 1.58, 21.76], [4.58, 4.33, 21.77], [4.38, 10.25, 21.94], [1.58, 7.49, 21.96], [5.98, 11.82, 23.35], [5.98, 5.91, 23.35], [2.99, 2.96, 23.35], [4.4, 7.49, 24.75], [1.6, 10.25, 24.76], [1.39, 4.33, 24.93], [4.57, 1.58, 24.95], [2.98, 5.95, 26.34], [2.99, 11.81, 26.35], [5.98, 8.86, 26.34], [1.51, 1.67, 27.69], [4.45, 4.3, 27.77], [4.4, 10.22, 27.94], [1.56, 7.52, 27.99], [5.66, 0.44, 28.98], [0.38, 5.44, 29.02], [2.98, 2.9, 29.59], [1.5, 4.46, 31.05], [4.44, 1.35, 30.96], [5.55, 1.13, 58.12], [0.97, 3.1, 57.45], [2.62, 1.13, 57.75], [4.2, 1.13, 56.89], [4.51, 3.1, 56.48], [0.54, 1.12, 55.51], [3.45, 1.13, 54.93], [1.64, 1.13, 54.06], [4.56, 3.1, 53.85], [1.85, 3.09, 53.79], [0.21, 1.12, 52.74], [3.21, 1.11, 52.23], [4.83, 3.09, 51.17], [1.57, 3.1, 51.15], [4.6, 1.15, 50.89], [0.46, 1.11, 50.04], [3.48, 1.12, 49.46], [1.65, 3.09, 48.52], [1.39, 1.12, 48.18], [5.84, 1.12, 47.2], [4.14, 3.1, 47.07], [2.63, 5.07, 46.78], [5.62, 3.1, 44.99], [1.15, 1.14, 44.7], [2.85, 3.1, 44.58], [4.38, 3.11, 43.59], [4.65, 1.12, 43.26], [0.5, 3.08, 42.32], [3.45, 3.09, 41.74], [1.62, 3.12, 40.89], [4.55, 5.07, 40.62], [1.85, 1.12, 40.6], [0.21, 3.09, 39.55], [3.21, 3.08, 39.04], [4.85, 5.06, 37.99], [1.57, 1.12, 37.94], [4.63, 3.09, 37.72], [0.46, 3.09, 36.86], [3.52, 3.08, 36.27], [1.57, 5.07, 35.31], [1.26, 3.09, 34.92], [5.65, 3.12, 34.07], [4.0, 1.11, 34.32], [2.59, 3.1, 33.64], [5.55, 5.07, 58.12], [0.97, 7.04, 57.45], [2.62, 5.07, 57.75], [4.2, 5.07, 56.89], [4.51, 7.04, 56.48], [0.54, 5.06, 55.51], [3.45, 5.07, 54.93], [1.64, 5.07, 54.06], [4.56, 7.04, 53.85], [1.85, 7.03, 53.79], [0.21, 5.06, 52.74], [3.21, 5.05, 52.23], [4.83, 7.03, 51.17], [1.57, 7.04, 51.15], [4.6, 5.09, 50.89], [0.46, 5.05, 50.04], [3.48, 5.06, 49.46], [1.65, 7.03, 48.52], [1.39, 5.06, 48.18], [5.84, 5.06, 47.2], [4.14, 7.04, 47.07], [2.63, 9.01, 46.78], [5.62, 7.04, 44.99], [1.15, 5.08, 44.7], [2.85, 7.04, 44.58], [4.38, 7.05, 43.59], [4.65, 5.06, 43.26], [0.5, 7.02, 42.32], [3.45, 7.03, 41.74], [1.62, 7.06, 40.89], [4.55, 9.01, 40.62], [1.85, 5.06, 40.6], [0.21, 7.03, 39.55], [3.21, 7.02, 39.04], [4.86, 9.0, 37.99], [1.58, 5.07, 37.94], [4.64, 7.03, 37.72], [0.45, 7.03, 36.84], [3.53, 7.05, 36.27], [1.54, 9.0, 35.31], [1.25, 7.03, 34.9], [5.66, 7.02, 34.01], [4.0, 5.07, 34.28], [2.6, 7.05, 33.65], [5.55, 9.01, 58.12], [0.97, 10.99, 57.45], [2.62, 9.01, 57.75], [4.2, 9.01, 56.89], [4.51, 10.98, 56.48], [0.54, 9.0, 55.51], [3.45, 9.01, 54.93], [1.64, 9.01, 54.06], [4.56, 10.98, 53.85], [1.85, 10.97, 53.79], [0.21, 9.0, 52.74], [3.21, 8.99, 52.23], [4.83, 10.98, 51.17], [1.57, 10.98, 51.15], [4.6, 9.03, 50.89], [0.46, 9.0, 50.04], [3.48, 9.0, 49.46], [1.65, 10.97, 48.52], [1.39, 9.0, 48.18], [5.84, 9.0, 47.2], [4.14, 10.99, 47.07], [2.63, 1.13, 46.78], [5.62, 10.98, 44.99], [1.15, 9.02, 44.7], [2.85, 10.98, 44.58], [4.38, 10.99, 43.59], [4.65, 9.0, 43.26], [0.5, 10.96, 42.32], [3.45, 10.97, 41.74], [1.62, 11.0, 40.89], [4.55, 1.13, 40.62], [1.85, 9.0, 40.6], [0.21, 10.97, 39.55], [3.21, 10.96, 39.04], [4.85, 1.12, 37.99], [1.58, 9.0, 37.94], [4.64, 10.97, 37.72], [0.46, 10.97, 36.85], [3.52, 10.96, 36.28], [1.55, 1.12, 35.3], [1.25, 10.97, 34.9], [5.65, 10.96, 34.02], [4.0, 9.0, 34.33], [2.59, 10.95, 33.67]], "largest_force_eV_per_A": 0.049}, "notes_on_the_results": {"warnings": ["ZnGa₂Te₄'s bare levels, and so the dipole, are those of its partly filled plane, and may be far from a real surface's. So may the line-up, where the crystals hardly bond."]}, "run_times": ["structure search with the learned potential PET-MAD and D3 (188 atoms): 531 s on 16 vCPUs (AMD EPYC).", "r²SCAN+rVV10 potentials and edges of a bulk crystal in our DFT code, 2 runs (7 to 22 atoms): 7 to 8 s each on 16 vCPUs (AMD EPYC).", "HSE06 band edges of a bulk crystal in our DFT code (7 atoms): 13 s on 16 vCPUs (AMD EPYC).", "HSE06 band edges of a bulk crystal in our DFT code (22 atoms): 18 s on 60 vCPUs (AMD EPYC).", "r²SCAN+rVV10 relaxation of a slab in our DFT code, 3 runs (56 to 188 atoms): 196 to 1,430 s each on 16 vCPUs (Intel Xeon).", "r²SCAN+rVV10 single point of a slab in our DFT code, 3 runs (56 to 188 atoms): 36 to 658 s each on 16 vCPUs (AMD EPYC, Intel Xeon)."]}